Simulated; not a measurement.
{"formula": "TiSnF6", "space_group": "P2/c", "property": "orbital make-up of the electronic states", "method": {"name": "r²SCAN+rVV10, with Löwdin's projections of the states", "program": "our DFT code", "known_error": "In our tests on 61 crystals, our DFT code and VASP agreed within 0.05 eV on a centre and 1 point on a share nine times in ten, but another choice of orbitals often changes a share by 10 to 60% of itself, and typically moves a centre by 0.1 eV, or by 0.3 for an early metal's d and 0.7 for a metal's p."}, "notes": ["Our DFT code projects the states on free atoms' orbitals, made orthogonal by Löwdin's method, and our own script averages over energy, so counts and shares are approximate.", "A shell's centre is the mean energy of the middle 80% of its filled states, over all its element's atoms, and its marks are the means around their 10% and 90% points. Its count includes its share of the bonds, so a formally empty shell has one too.", "What a shell has below the lowest energy that is counted, as in the 2s bands of N, O and F, is left out, so its count can be short.", "Energies are from the valence-band top, and states are counted down to −12 eV, or −17 for Sn 5s. A shell may have gaps between its marks, so its centre is a mean and needn't be a level. Weight in a distant band can pull a mark far out, and the centre too.", "The shares of the highest filled and the lowest empty state are means over any states that are degenerate with them. Those within 0.3 eV can differ, since a flatter band nearby can outweigh that state.", "The rest of the states lies in shells that aren't named, such as most elements' outer s, or in no orbital, as between the atoms. Most metals' empty p shells aren't projected on, so their neighbours' counts and shares take in part of that weight.", "These states are calculated without spin–orbit coupling, which would split Sn 5p.", "The remaining notes are on the crystal's structure and ground state.", "The gap of a halide in r²SCAN+rVV10 is typically 25 to 35% too narrow, by our tests."], "caution": "The crystal's structure or ground state is in some doubt; see the notes after the results.", "structure": {"cell": {"a": 6.61, "b": 5.422, "c": 9.391, "beta": 133.08}, "sites": [["Ti", "2e", 0, 0.0433, 0.25], ["Sn", "2f", 0.5, 0.3472, 0.25], ["F", "4g", 0.1638, 0.2719, 0.4401], ["F", "4g", 0.1715, 0.2149, 0.938], ["F", "4g", 0.3102, 0.0434, 0.2719]], "relaxed_in": "r²SCAN+rVV10", "starting_structure": "a guess, made by putting other elements into another crystal's structure, and relaxing or resizing it with learned potentials"}, "values": {"filled_shells": {"Ti 3d": {"electrons_per_atom": 1.7, "centre_eV": -4.43, "lower_mark_eV": -5.4, "upper_mark_eV": -2.9}, "Sn 5s": {"electrons_per_atom": 1.8, "centre_eV": -2.3, "lower_mark_eV": -6.8, "upper_mark_eV": -0.1}, "Sn 5p": {"electrons_per_atom": 0.7, "centre_eV": -3.28, "lower_mark_eV": -5.3, "upper_mark_eV": -0.2}, "F 2p": {"electrons_per_atom": 5.5, "centre_eV": -3.39, "lower_mark_eV": -5.2, "upper_mark_eV": -2.1}}, "shares_within_0.3_eV_of_the_valence_band_top_percent": {"Sn 5s": 54, "F 2p": 30, "Sn 5p": 10, "Ti 3d": 3, "the rest": 3}, "shares_within_0.3_eV_of_the_conduction_band_bottom_percent": {"Ti 3d": 81, "F 2p": 14, "Sn 5p": 2, "the rest": 2}, "shares_of_the_highest_filled_state_percent": {"Sn 5s": 51, "F 2p": 37, "Sn 5p": 9, "Ti 3d": 1, "the rest": 2}, "shares_of_the_lowest_empty_state_percent": {"Ti 3d": 79, "Sn 5p": 13, "F 2p": 7, "the rest": 2}}, "ground_state": {"method": "r²SCAN+rVV10", "program": "our DFT code", "energy_above_hull_meV_per_atom": 31, "magnetic_order": "none"}, "notes_on_the_results": {"notes": ["The remaining notes are on the crystal's structure and ground state.", "The crystal lies 31 meV per atom above another structure of this formula, one from our own calculations in space group P-1."]}, "run_times": {"this_property": ["Our DFT code, r²SCAN+rVV10 single point with density of states (16 atoms, 80 k-points, 720-point k-mesh for the density of states): 47 s on 16 vCPUs (Intel Xeon)."]}}